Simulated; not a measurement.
{"formula": "Ni9InSi2", "space_group": "P4/mmm", "property": "orbital make-up of the electronic states", "method": {"name": "r²SCAN, with Löwdin's projections of the states", "program": "our DFT code", "known_error": "In our tests on 61 crystals, our DFT code and VASP agreed within 0.05 eV on a centre and 1 point on a share nine times in ten, but another choice of orbitals often changes a share by 10 to 60% of itself, and typically moves a centre by 0.1 eV, or by 0.3 for an early metal's d and 0.7 for a metal's p."}, "notes": ["Our DFT code projects the states on free atoms' orbitals, made orthogonal by Löwdin's method, and our own script averages over energy, so counts and shares are approximate.", "A shell's centre is the mean energy of the middle 80% of its filled states, over all its element's atoms, and its marks are the means around their 10% and 90% points. Its count includes its share of the bonds, so a formally empty shell has one too.", "Energies are from the Fermi level, and states are counted down to −12 eV, or −17 for In 5s, In 5p and Si 3p. A shell may have gaps between its marks, so its centre is a mean and needn't be a level. Weight in a distant band can pull a mark far out, and the centre too.", "Densities of states are of both spins, and are converged to about 5%, except beside narrow peaks and in dips. Those at the Fermi level are averaged over about 0.1 eV, so beside a steep edge they take in its tail.", "The rest of the states lies in shells that aren't named, such as most elements' outer s, or in no orbital, as between the atoms. Most metals' empty p shells aren't projected on, so their neighbours' counts and shares take in part of that weight.", "These states are calculated without spin–orbit coupling, which would split In 5p."], "caution": "The crystal's structure or ground state is in some doubt; see the notes after the results.", "structure": {"cell": {"a": 3.551, "c": 10.601}, "sites": [["Ni", "1a", 0, 0, 0], ["Ni", "2e", 0, 0.5, 0.5], ["Ni", "2g", 0, 0, 0.3425], ["Ni", "4i", 0, 0.5, 0.1854], ["In", "1c", 0.5, 0.5, 0], ["Si", "2h", 0.5, 0.5, 0.3382]], "relaxed_in": "r²SCAN", "starting_structure": "a guess, made by putting other elements into a known structure and scaling its cell"}, "values": {"filled_shells": {"Ni 3d": {"electrons_per_atom": 8.9, "centre_eV": -1.99, "lower_mark_eV": -4.0, "upper_mark_eV": -0.7}, "In 5s": {"electrons_per_atom": 1.3, "centre_eV": -6.67, "lower_mark_eV": -9.2, "upper_mark_eV": -2.0}, "In 5p": {"electrons_per_atom": 2.4, "centre_eV": -4.15, "lower_mark_eV": -7.7, "upper_mark_eV": -1.7}, "Si 3p": {"electrons_per_atom": 3.0, "centre_eV": -5.03, "lower_mark_eV": -7.4, "upper_mark_eV": -2.3}}, "states_at_the_fermi_level_per_eV_per_atom": 0.64, "mean_states_per_eV_per_atom_in_ranges_from_the_fermi_level": {"−1.5 to 0 eV": 1.99, "−0.3 to 0 eV": 0.77, "0 to 0.3 eV": 0.45, "0 to 1.5 eV": 0.43}, "shares_at_the_fermi_level_percent": {"Ni 3d": 91, "Si 3p": 2, "In 5s": 1, "In 5p": 1, "the rest": 4}, "states_at_the_fermi_level_per_eV_per_atom_of_its_element": {"Ni 3d": 0.77, "In 5s": 0.11, "In 5p": 0.065, "Si 3p": 0.093}}, "ground_state": {"method": "r²SCAN", "program": "our DFT code", "energy_above_hull_meV_per_atom": 34, "magnetic_order": "ferromagnetic", "kind_of_order_is_decided_in_this_method": false}, "notes_on_the_results": {"notes": ["Within 1.5 eV of the Fermi level the density of states, per eV and atom and averaged over about 0.1 eV, is highest (3.16) at −1.20 eV. It stays above half of that from −1.68 to −0.63 eV, which reaches beyond those 1.5 eV. Within 1.5 eV of the Fermi level it is lowest (0.29) at +0.40 eV.", "The remaining notes are on the crystal's structure and ground state.", "The magnetic order is undecided, since the lowest states are too close to rank with confidence. DFT often gives a metal weak moments that the real one lacks, so this one's may not be real."]}, "run_times": {"this_property": ["Our DFT code, r²SCAN single point with density of states (12 atoms, 400 k-points, 2,527-point k-mesh for the density of states, spin-polarised): 84 s on 16 vCPUs (Intel Xeon)."]}}